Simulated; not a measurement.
{"subject": "Diffusion of Zn along the (21-31) twin boundary of Ru (hcp)", "series": ["Solutes and the host's own atoms diffusing along the (21-31) twin boundary of Ru (hcp), in which the moving element changes", "Diffusion of Zn along grain boundaries of Ru (hcp), in which the boundary changes", "Diffusion of Zn along the (21-31) twin boundary of metals, in which the host changes"], "method": "Plane-wave PAW r²SCAN, at a cutoff of 450 eV, with no spin–orbit coupling, zero-point energy, tunnelling or entropy. The periodic cell has 168 sites and one defect, 8.9 Å from its images. Its size is fixed, as are the atoms at its second boundary, 12.4 Å away. The perfect crystal's cell has 96 sites, and meshes that are about as dense. A learned potential proposed the defect's forms and the hops between them, some of several atoms at once, within about 4.5 Å of the boundary. An optimiser of ours then relaxed on r²SCAN's forces the forms that might be lowest, and the forms and saddles of the lowest routes, aiming at 0.03 eV/Å, on 4 k-points and with a Gaussian smearing of 0.25 eV. Those runs had no spin. It passed by those of the host's hops that the potential, corrected by the case's DFT results, put about 0.3 eV or more under their route's top. For some lesser hop it found only a path that stays under the route's top, and no saddle. Hops in which atoms pass from site to site in a ring round the cell were left out. Each relaxed hop was traced from end to end, in steps that move no atom by more than about 1 Å, so a short one may have no points but its ends and its top. No frequencies were calculated. Each energy is a single point on 25 k-points, with a search for lower electronic states, extrapolated from a smearing of 0.15 eV. There the program solves a few k-points and interpolates to the rest, and the search's trials take a coarser mesh. The other methods are such single points on r²SCAN's deciding structures, on 25 k-points, scaled to their own volume of Ru: PBEsol (360 eV, lengths × 0.9954) and RPBE (360 eV, lengths × 1.0116). Lengths, charges and moments are r²SCAN's. A route is a chain of hops that carries Zn on without end, at least partly along the named direction, and its migration barrier is its highest point over that defect's lowest form. A guest and its vacancy or extra atom travel together, within about half the cell's width, so routes on which they part are left out. Each activation energy counts from the lowest state in its own cell, so where the boundary binds the mover it can have a higher one than the crystal and still carry more. An activation energy adds the cost of forming that defect from the lowest state of Zn in the same cell, with the host's atoms taken from or given to the perfect crystal.", "known_errors": "In random cases without a gap, a second search, twice as hard and on another potential, changed the easiest direction's value by 0.03 eV on average (2% of the mean value), and by over 0.1 eV in 4 of 32, and the other direction's by 0.02 eV on average (1% of the mean value), and by over 0.1 eV in 3 of 32. In tests, mostly of metals' grain boundaries, a new search in a cell of about twice the area changed the easiest direction's value by 0.15 eV on average (8% of the mean value), and by over 0.1 eV in 7 of 12, and the other direction's by 0.13 eV on average (6% of the mean value), and by over 0.1 eV in 3 of 11. One ordered boundary or interface at 0 K isn't a real one, which is more disordered and has many routes.", "lab_check": "This sort missed its lab check, of activation energies in metals. Differences between guests in one metal were off by 0.41 eV, or 148% of their measured size. Differences between metals' self-diffusion were off by 0.50 eV, or 54% of their measured size. Most guests' measurements are of the triple product, which includes segregation, and were compared with the route's top over the guest in the perfect crystal. The median of three of our higher-energy boundaries stood for a polycrystal. Each was taken in its easiest direction, though a real polycrystal needs the harder ones too.", "clean_boundary": {"method": "r²SCAN", "crystal": "hcp", "disorientation_deg": 31.92, "energy_J_m2": 1.965, "excess_volume_A": 0.3, "work_of_separation_J_m2": 5.08, "roomiest_hole_radius_A": 2.09, "roomiest_hole_radius_in_the_bulk_A": 1.89, "repeat_in_coincidence_cells": 1, "found_by": "A search of 1,665 trials on interatomic potentials, ranked by the learned PET-MAD, varied the grains' slide, the boundary's number of atoms and its repeat, at the crystal's composition. r²SCAN relaxed the lowest candidates, and this is the lowest of those that ended soundly, or the simplest that ties with it."}, "doubts": ["Some of these results are doubtful; see the notes after them."], "in_the_perfect_crystal": [{"defect": "Zn on a site", "searched": {"PET-MAD": {"starts": 5, "forms": 1}, "r²SCAN": {"forms": 1}}, "forms": [{"form": "A", "Zn": {"neighbours_A": {"Ru": [2.67, 2.67, 2.67, 2.67, 2.67, 2.67, 2.72, 2.72, 2.72, 2.72, 2.72, 2.73]}, "next_atom_beyond_those_A": 3.78, "Voronoi_volume_A3": 13.8, "from_the_nearest_Ru_site_A": 0.0, "Bader_charge_e": 0.32}, "over_the_lowest_form_eV": {"r²SCAN": 0.0}}], "lowest_form_over_the_lowest_state_of_Zn_here_eV": {"r²SCAN": 0.0, "PBEsol": 0.0, "RPBE": 0.0}}, {"defect": "Zn in place of Ru, with one Ru vacancy", "searched": {"PET-MAD": {"starts": 40, "forms": 10, "paths": 32}, "r²SCAN": {"forms": 8, "paths": 2, "further_tops_looked_at": 4}}, "forms": [{"form": "A", "Zn": {"neighbours_A": {"Ru": [2.63, 2.63, 2.67, 2.67, 2.69, 2.71, 2.71, 2.71, 2.71, 2.75, 2.75]}, "next_atom_beyond_those_A": 3.73, "Voronoi_volume_A3": 15.0, "from_the_nearest_Ru_site_A": 0.06, "Bader_charge_e": 0.3}, "emptiest_Ru_site_before_it_was_emptied": {"neighbours_A": {"Ru": [2.64, 2.64, 2.64, 2.64, 2.64, 2.64, 2.7, 2.7, 2.7, 2.7, 2.7, 2.7]}, "next_atom_beyond_those_A": 3.78, "Voronoi_volume_A3": 13.5}, "nearest_atom_to_that_site_now_A": 2.58, "Zn_to_that_A": 2.58, "over_the_lowest_form_eV": {"r²SCAN": 0.0}}, {"form": "B", "Zn": {"neighbours_A": {"Ru": [2.65, 2.65, 2.65, 2.65, 2.68, 2.68, 2.69, 2.71, 2.74, 2.75, 2.8]}, "next_atom_beyond_those_A": 3.72, "Voronoi_volume_A3": 15.0, "from_the_nearest_Ru_site_A": 0.05, "Bader_charge_e": 0.29}, "emptiest_Ru_site_before_it_was_emptied": {"neighbours_A": {"Ru": [2.64, 2.64, 2.64, 2.64, 2.64, 2.64, 2.7, 2.7, 2.7, 2.7, 2.7, 2.7]}, "next_atom_beyond_those_A": 3.78, "Voronoi_volume_A3": 13.5}, "nearest_atom_to_that_site_now_A": 2.61, "Zn_to_that_A": 2.65, "over_the_lowest_form_eV": {"r²SCAN": 0.06}}], "lowest_form_over_the_lowest_state_of_Zn_here_eV": {"r²SCAN": 2.55, "PBEsol": 2.76, "RPBE": 2.38}, "main_hops": [{"hop": 1, "between_forms": ["A", "A"], "atoms_that_move_A": [["Zn", 2.51]], "Zn_at_the_top": {"neighbours_A": {"Ru": [2.44, 2.44, 2.44, 2.44]}, "next_atom_beyond_those_A": 2.98, "Voronoi_volume_A3": 17.3, "Bader_charge_e": 0.37}, "top_over_its_two_ends_eV": {"r²SCAN": [0.93, 0.93]}, "top_over_the_lowest_form_eV": {"r²SCAN": 0.93}}, {"hop": 2, "between_forms": ["A", "B"], "atoms_that_move_A": [["Ru", 2.63]], "Ru_at_the_top": {"neighbours_A": {"Ru": [2.43, 2.43, 2.46], "Zn": [2.5]}, "next_atom_beyond_those_A": 2.95, "Voronoi_volume_A3": 17.3, "Bader_charge_e": 0.01}, "top_over_its_two_ends_eV": {"r²SCAN": [2.16, 2.1]}, "top_over_the_lowest_form_eV": {"r²SCAN": 2.16}}], "lowest_route_in_any_direction": {"hops_in_a_repeat": 6, "repeat_A": 4.26, "highest_hop": 2, "migration_barrier_eV": {"r²SCAN": 2.16, "PBEsol": 2.23, "RPBE": 2.02}}}, {"defect": "Zn as an interstitial, or on a site beside an interstitial Ru atom", "not_calculated": "The learned potential put this defect's forms, and any routes that it found, over 1 eV above another's."}], "at_the_boundary": [{"defect": "Zn on a site", "searched": {"PET-MAD": {"starts": 36, "forms": 20}, "r²SCAN": {"forms": 6}}, "forms": [{"form": "A", "Zn": {"height_A": 0.21, "neighbours_A": {"Ru": [2.59, 2.61, 2.62, 2.75, 2.79, 2.8, 2.82, 2.82, 2.83, 2.85, 2.91, 2.92]}, "next_atom_beyond_those_A": 3.66, "Voronoi_volume_A3": 15.2, "from_the_nearest_Ru_site_A": 0.04, "Bader_charge_e": 0.29}, "over_the_lowest_form_eV": {"r²SCAN": 0.0}}, {"form": "B", "Zn": {"height_A": 1.44, "neighbours_A": {"Ru": [2.41, 2.53, 2.58, 2.59, 2.61, 2.61, 2.63, 2.65, 2.68, 2.86]}, "next_atom_beyond_those_A": 3.59, "Voronoi_volume_A3": 13.8, "from_the_nearest_Ru_site_A": 0.12, "Bader_charge_e": 0.25}, "over_the_lowest_form_eV": {"r²SCAN": 0.01}}, {"form": "C", "Zn": {"height_A": 0.6, "neighbours_A": {"Ru": [2.49, 2.59, 2.64, 2.65, 2.65, 2.66, 2.68, 2.7, 2.76, 2.85]}, "next_atom_beyond_those_A": 3.37, "Voronoi_volume_A3": 14.9, "from_the_nearest_Ru_site_A": 0.05, "Bader_charge_e": 0.28}, "over_the_lowest_form_eV": {"r²SCAN": 0.06}}, {"form": "D", "Zn": {"height_A": 2.14, "neighbours_A": {"Ru": [2.6, 2.61, 2.65, 2.66, 2.7, 2.73, 2.74, 2.76, 2.78, 2.79, 2.82, 2.99]}, "next_atom_beyond_those_A": 3.61, "Voronoi_volume_A3": 14.5, "from_the_nearest_Ru_site_A": 0.05, "Bader_charge_e": 0.34}, "over_the_lowest_form_eV": {"r²SCAN": 0.1}}, {"form": "E", "Zn": {"height_A": 0.61, "neighbours_A": {"Ru": [2.56, 2.56, 2.63, 2.68, 2.71, 2.77, 2.78, 2.8, 2.88, 3.0]}, "next_atom_beyond_those_A": 3.37, "Voronoi_volume_A3": 15.9, "from_the_nearest_Ru_site_A": 0.14, "Bader_charge_e": 0.31}, "over_the_lowest_form_eV": {"r²SCAN": 0.1}}], "lowest_form_over_the_lowest_state_of_Zn_here_eV": {"r²SCAN": 0.0, "PBEsol": 0.0, "RPBE": 0.0}}, {"defect": "Zn in place of Ru, with one Ru vacancy", "searched": {"PET-MAD": {"starts": 292, "forms": 288, "paths": 693}, "r²SCAN": {"forms": 28, "paths": 19, "further_tops_looked_at": 21}}, "forms": [{"form": "A", "Zn": {"height_A": 0.48, "neighbours_A": {"Ru": [2.66, 2.67, 2.68, 2.7, 2.78, 2.79, 2.87, 2.93, 2.95, 3.05, 3.31]}, "next_atom_beyond_those_A": 3.37, "Voronoi_volume_A3": 17.7, "from_the_nearest_Ru_site_A": 0.51, "Bader_charge_e": 0.36}, "emptiest_Ru_site_before_it_was_emptied": {"height_A": 1.34, "neighbours_A": {"Ru": [2.33, 2.57, 2.59, 2.59, 2.59, 2.6, 2.64, 2.67, 2.72, 2.83]}, "next_atom_beyond_those_A": 3.66, "Voronoi_volume_A3": 13.8}, "nearest_atom_to_that_site_now_A": 1.85, "Zn_to_that_A": 1.85, "over_the_lowest_form_eV": {"r²SCAN": 0.0}}, {"form": "B", "Zn": {"height_A": 2.27, "neighbours_A": {"Ru": [2.6, 2.65, 2.66, 2.67, 2.69, 2.73, 2.76, 2.77, 2.81, 2.83]}, "next_atom_beyond_those_A": 3.6, "Voronoi_volume_A3": 16.3, "from_the_nearest_Ru_site_A": 0.14, "Bader_charge_e": 0.31}, "emptiest_Ru_site_before_it_was_emptied": {"height_A": 0.91, "neighbours_A": {"Ru": [2.33, 2.6, 2.62, 2.63, 2.65, 2.65, 2.66, 2.7, 2.71, 2.79]}, "next_atom_beyond_those_A": 3.33, "Voronoi_volume_A3": 14.2}, "nearest_atom_to_that_site_now_A": 2.11, "Zn_to_that_A": 2.52, "over_the_lowest_form_eV": {"r²SCAN": 0.57}}, {"form": "C", "Zn": {"height_A": 2.32, "neighbours_A": {"Ru": [2.57, 2.65, 2.66, 2.69, 2.71, 2.71, 2.72, 2.73, 2.79, 2.81]}, "next_atom_beyond_those_A": 3.35, "Voronoi_volume_A3": 15.8, "from_the_nearest_Ru_site_A": 0.12, "Bader_charge_e": 0.29}, "emptiest_Ru_site_before_it_was_emptied": {"height_A": 1.69, "neighbours_A": {"Ru": [2.47, 2.57, 2.58, 2.6, 2.6, 2.6, 2.61, 2.65, 2.67, 2.7, 2.91]}, "next_atom_beyond_those_A": 3.65, "Voronoi_volume_A3": 13.3}, "nearest_atom_to_that_site_now_A": 2.27, "Zn_to_that_A": 2.58, "over_the_lowest_form_eV": {"r²SCAN": 0.93}}, {"form": "D", "Zn": {"height_A": 2.11, "neighbours_A": {"Ru": [2.58, 2.59, 2.65, 2.65, 2.7, 2.71, 2.75, 2.76, 2.81, 2.81, 2.87]}, "next_atom_beyond_those_A": 3.65, "Voronoi_volume_A3": 15.2, "from_the_nearest_Ru_site_A": 0.08, "Bader_charge_e": 0.31}, "emptiest_Ru_site_before_it_was_emptied": {"height_A": 0.57, "neighbours_A": {"Ru": [2.43, 2.56, 2.63, 2.65, 2.65, 2.68, 2.83, 2.87, 2.91, 3.02]}, "next_atom_beyond_those_A": 3.28, "Voronoi_volume_A3": 15.6}, "nearest_atom_to_that_site_now_A": 2.38, "Zn_to_that_A": 2.95, "over_the_lowest_form_eV": {"r²SCAN": 1.18}}, {"form": "E", "Zn": {"height_A": 0.58, "neighbours_A": {"Ru": [2.56, 2.58, 2.65, 2.67, 2.7, 2.77, 2.78, 2.81, 2.88]}, "next_atom_beyond_those_A": 3.3, "Voronoi_volume_A3": 16.7, "from_the_nearest_Ru_site_A": 0.14, "Bader_charge_e": 0.3}, "emptiest_Ru_site_before_it_was_emptied": {"height_A": 2.17, "neighbours_A": {"Ru": [2.6, 2.64, 2.64, 2.64, 2.65, 2.69, 2.69, 2.72, 2.74, 2.76, 2.76, 3.02]}, "next_atom_beyond_those_A": 3.63, "Voronoi_volume_A3": 14.2}, "nearest_atom_to_that_site_now_A": 2.5, "Zn_to_that_A": 2.98, "over_the_lowest_form_eV": {"r²SCAN": 1.36}}], "lowest_form_over_the_lowest_state_of_Zn_here_eV": {"r²SCAN": 1.02, "PBEsol": 1.12, "RPBE": 0.89}, "main_hops": [{"hop": 1, "between_forms": ["one that isn't listed", "one that isn't listed"], "atoms_that_move_A": [["Ru", 2.22]], "Ru_at_the_top": {"height_A": 0.75, "neighbours_A": {"Ru": [2.55, 2.58, 2.59, 2.67, 2.81, 2.96, 3.11, 3.18], "Zn": [3.16]}, "next_atom_beyond_those_A": 3.21, "Voronoi_volume_A3": 18.4, "Bader_charge_e": 0.08, "moment_muB": 0.84}, "top_over_the_lowest_form_eV": {"r²SCAN": 1.78}}, {"hop": 2, "between_forms": ["E", "D"], "atoms_that_move_A": [["Zn", 2.91]], "Zn_at_the_top": {"height_A": 0.69, "neighbours_A": {"Ru": [2.43, 2.5, 2.55, 2.62, 2.69, 2.76, 2.89, 3.04, 3.14]}, "next_atom_beyond_those_A": 3.54, "Voronoi_volume_A3": 17.8, "Bader_charge_e": 0.33}, "top_over_its_two_ends_eV": {"r²SCAN": [0.46, 0.65]}, "top_over_the_lowest_form_eV": {"r²SCAN": 1.83}}, {"hop": 3, "between_forms": ["one that isn't listed", "one that isn't listed"], "atoms_that_move_A": [["Ru", 1.54], ["Ru", 1.22]], "Ru_at_the_top": {"height_A": 0.53, "neighbours_A": {"Ru": [2.44, 2.5, 2.55, 2.64, 2.67, 2.8, 2.89, 2.9, 2.98]}, "next_atom_beyond_those_A": 3.11, "Voronoi_volume_A3": 15.7, "Bader_charge_e": 0.02, "moment_muB": 0.41}, "top_over_the_lowest_form_eV": {"r²SCAN": 1.86}}, {"hop": 4, "between_forms": ["B", "C"], "atoms_that_move_A": [["Ru", 2.6]], "Ru_at_the_top": {"height_A": 1.3, "neighbours_A": {"Zn": [2.39], "Ru": [2.43, 2.5, 2.55, 2.6, 2.87, 2.88]}, "next_atom_beyond_those_A": 3.18, "Voronoi_volume_A3": 16.6, "Bader_charge_e": -0.04}, "top_over_its_two_ends_eV": {"r²SCAN": [1.32, 0.96]}, "top_over_the_lowest_form_eV": {"r²SCAN": 1.89}}], "lowest_route_along_[-12-1-3]": {"hops_in_a_repeat": 26, "repeat_A": {"[-12-1-3]": 3.62, "normal to [-12-1-3]": 6.17}, "highest_hop": 4, "migration_barrier_eV": {"r²SCAN": 1.89, "PBEsol": 1.95, "RPBE": 1.85}}, "lowest_route_along_the_normal_to_[-12-1-3]": {"hops_in_a_repeat": 26, "repeat_A": {"[-12-1-3]": 3.62, "normal to [-12-1-3]": 6.17}, "highest_hop": 4, "migration_barrier_eV": {"r²SCAN": 1.89, "PBEsol": 1.95, "RPBE": 1.85}}}, {"defect": "Zn as an interstitial, or on a site beside an interstitial Ru atom", "searched": {"PET-MAD": {"starts": 257, "forms": 96, "paths": 1199}, "r²SCAN": {"forms": 12, "paths": 13, "further_tops_looked_at": 17}}, "forms": [{"form": "A", "Zn": {"height_A": 0.45, "neighbours_A": {"Ru": [2.27, 2.31, 2.38, 2.4, 2.49, 2.52, 2.6, 2.65]}, "next_atom_beyond_those_A": 3.07, "Voronoi_volume_A3": 12.5, "from_the_nearest_Ru_site_A": 1.98, "Bader_charge_e": 0.23}, "over_the_lowest_form_eV": {"r²SCAN": 0.0}}, {"form": "B", "Zn": {"height_A": 0.14, "neighbours_A": {"Ru": [2.33, 2.38, 2.43, 2.53, 2.54, 2.57, 2.63, 2.74, 2.83]}, "next_atom_beyond_those_A": 3.46, "Voronoi_volume_A3": 13.6, "from_the_nearest_Ru_site_A": 1.53, "Bader_charge_e": 0.22}, "host_atoms_well_off_their_sites": 1, "over_the_lowest_form_eV": {"r²SCAN": 0.04}}, {"form": "C", "Zn": {"height_A": 0.0, "neighbours_A": {"Ru": [2.31, 2.32, 2.39, 2.42, 2.44, 2.45, 2.56, 2.74, 2.81]}, "next_atom_beyond_those_A": 3.44, "Voronoi_volume_A3": 12.4, "from_the_nearest_Ru_site_A": 1.83, "Bader_charge_e": 0.18}, "over_the_lowest_form_eV": {"r²SCAN": 0.09}}, {"form": "D", "Zn": {"height_A": 0.59, "neighbours_A": {"Ru": [2.53, 2.61, 2.64, 2.66, 2.67, 2.67, 2.68, 2.7, 2.78, 2.86]}, "next_atom_beyond_those_A": 3.36, "Voronoi_volume_A3": 15.1, "from_the_nearest_Ru_site_A": 0.09, "Bader_charge_e": 0.29}, "Ru_atom_farthest_off_a_site": {"height_A": 0.46, "neighbours_A": {"Ru": [2.3, 2.36, 2.37, 2.47, 2.49, 2.49, 2.69, 2.8, 2.82]}, "next_atom_beyond_those_A": 3.23, "Voronoi_volume_A3": 12.9, "from_the_nearest_Ru_site_A": 1.94}, "Zn_to_that_A": 3.6, "host_atoms_well_off_their_sites": 1, "over_the_lowest_form_eV": {"r²SCAN": 0.71}}], "lowest_form_over_the_lowest_state_of_Zn_here_eV": {"r²SCAN": 1.24, "PBEsol": 1.21, "RPBE": 1.23}, "main_hops": [{"hop": 1, "between_forms": ["A", "B"], "atoms_that_move_A": [["Zn", 3.67], ["Ru", 1.06], ["Ru", 0.89]], "Zn_at_the_top": {"height_A": 0.2, "neighbours_A": {"Ru": [2.27, 2.31, 2.41, 2.57, 2.62, 2.66, 2.66, 2.79]}, "next_atom_beyond_those_A": 3.05, "Voronoi_volume_A3": 13.9, "Bader_charge_e": 0.22}, "top_over_its_two_ends_eV": {"r²SCAN": [1.26, 1.22]}, "top_over_the_lowest_form_eV": {"r²SCAN": 1.26}}, {"hop": 2, "between_forms": ["one that isn't listed", "D"], "atoms_that_move_A": [["Ru", 1.8], ["Ru", 1.53], ["Ru", 0.98]], "Ru_at_the_top": {"height_A": 1.03, "neighbours_A": {"Ru": [2.37, 2.38, 2.47, 2.51, 2.65, 2.78, 2.83]}, "next_atom_beyond_those_A": 3.01, "Voronoi_volume_A3": 15.1, "Bader_charge_e": 0.05}, "top_over_the_lowest_form_eV": {"r²SCAN": 1.6}}, {"hop": 3, "between_forms": ["A", "D"], "atoms_that_move_A": [["Ru", 3.25], ["Ru", 2.84], ["Zn", 2.19]], "Zn_at_the_top": {"height_A": 0.56, "neighbours_A": {"Ru": [2.54, 2.54, 2.62, 2.66, 2.67, 2.69, 2.73, 2.74, 2.77, 2.83]}, "next_atom_beyond_those_A": 3.38, "Voronoi_volume_A3": 15.3, "Bader_charge_e": 0.3}, "top_over_its_two_ends_eV": {"r²SCAN": [1.61, 0.9]}, "top_over_the_lowest_form_eV": {"r²SCAN": 1.61}}], "lowest_route_along_[-12-1-3]": {"hops_in_a_repeat": 2, "repeat_A": {"[-12-1-3]": 5.05, "normal to [-12-1-3]": 0.0}, "highest_hop": 1, "migration_barrier_eV": {"r²SCAN": 1.26, "PBEsol": 1.42, "RPBE": 1.18}}, "lowest_route_along_the_normal_to_[-12-1-3]": {"highest_hop": 3, "migration_barrier_eV": {"r²SCAN": 1.61, "PBEsol": 1.83, "RPBE": 1.45}}}], "result": {"in the perfect crystal": {"carried_in_r²SCAN_by": "Zn in place of Ru, with one Ru vacancy", "activation_energy_eV": {"r²SCAN": 4.71, "PBEsol": 4.98, "RPBE": 4.4}}, "along [-12-1-3]": {"carried_in_r²SCAN_by": "Zn as an interstitial, or on a site beside an interstitial Ru atom", "activation_energy_eV": {"r²SCAN": 2.51, "PBEsol": 2.63, "RPBE": 2.41}}, "along the normal to [-12-1-3]": {"carried_in_r²SCAN_by": "Zn as an interstitial, or on a site beside an interstitial Ru atom", "activation_energy_eV": {"r²SCAN": 2.86, "PBEsol": 3.03, "RPBE": 2.68}}, "easiest_top_over_the_lowest_state_in_the_perfect_crystal_eV": {"r²SCAN": 1.88, "PBEsol": 1.95, "RPBE": 1.8}, "easiest_direction_less_the_perfect_crystal_eV": {"r²SCAN": -2.21, "PBEsol": -2.35, "RPBE": -1.99}, "with_the_segregation_energy_counted": {"about": "That difference plus the segregation energy is the change in the activation energy of the flux of Zn, while it's dilute and in equilibrium with the perfect crystal. A strongly bound one soon fills its sites, and then gains less.", "easiest_direction_less_the_perfect_crystal_eV": {"r²SCAN": -2.83, "PBEsol": -3.03, "RPBE": -2.61}, "agreement": "The methods agree on the sign. In r²SCAN, PBEsol and RPBE that flux has a lower activation energy along the boundary. They span 0.42 eV, or 14% of the largest."}, "log10_rates": {"about": "The common logarithm of (kT/h) exp(−E/kT), per second, with that activation energy as E. The prefactor is assumed, and entropies and correlation are left out, so it may be off by a few powers of ten.", "at_100_C": {"easiest direction": {"r²SCAN": -21.0, "PBEsol": -22.6, "RPBE": -19.7, "spread": 2.9}, "perfect crystal": {"r²SCAN": -50.7, "PBEsol": -54.4, "RPBE": -46.5, "spread": 7.9}}, "at_400_C": {"easiest direction": {"r²SCAN": -5.6, "PBEsol": -6.5, "RPBE": -4.9, "spread": 1.6}, "perfect crystal": {"r²SCAN": -22.1, "PBEsol": -24.1, "RPBE": -19.8, "spread": 4.3}}}}, "structures": {"of": "Zn as an interstitial, or on a site beside an interstitial Ru atom, at the boundary, relaxed in r²SCAN", "cell_A": [[8.6692, 6.1701, 0.0], [-6.474, 6.1701, 0.0], [0.0, 0.0, 24.8674]], "boundary_at_z_A": 12.43, "symbols": "Ru Ru Ru Ru Ru Ru Ru Ru Ru Ru Ru Ru Ru Ru Ru Ru Ru Ru Ru Ru Ru Ru Ru Ru Ru Ru Ru Ru Ru Ru Ru Ru Ru Ru Ru Ru Ru Ru Ru Ru Ru Ru Ru Ru Ru Ru Ru Ru Ru Ru Ru Ru Ru Ru Ru Ru Ru Ru Ru Ru Ru Ru Ru Ru Ru Ru Ru Ru Ru Ru Ru Ru Ru Ru Ru Ru Ru Ru Ru Ru Ru Ru Ru Ru Ru Ru Ru Ru Ru Ru Ru Ru Ru Ru Ru Ru Ru Ru Ru Ru Ru Ru Ru Ru Ru Ru Ru Ru Ru Ru Ru Ru Ru Ru Ru Ru Ru Ru Ru Ru Ru Ru Ru Ru Ru Ru Ru Ru Ru Ru Ru Ru Ru Ru Ru Ru Ru Ru Ru Ru Ru Ru Ru Ru Ru Ru Ru Ru Ru Ru Ru Ru Ru Ru Ru Ru Ru Ru Ru Ru Ru Ru Ru Ru Ru Ru Ru Ru Zn", "lowest_form_A": [[4.06, 0.1, 0.57], [3.13, 2.56, 0.91], [-0.53, 4.72, 1.59], [0.55, 2.3, 1.69], [1.62, 5.29, 23.46], [2.69, 2.96, 23.52], [0.23, 3.25, 24.3], [1.37, 0.72, 24.65], [2.63, 6.27, 0.57], [1.7, 8.73, 0.91], [-1.96, 10.88, 1.59], [-0.88, 8.47, 1.69], [0.19, 11.46, 23.46], [1.26, 9.12, 23.52], [-1.19, 9.42, 24.3], [-0.06, 6.89, 24.65], [7.68, 6.27, 0.57], [6.75, 8.73, 0.91], [3.09, 10.88, 1.59], [4.17, 8.47, 1.69], [5.24, 11.46, 23.46], [6.31, 9.12, 23.52], [3.86, 9.42, 24.3], [4.99, 6.89, 24.65], [2.03, 4.41, 2.39], [2.36, 0.62, 2.5], [4.89, 0.36, 3.25], [3.81, 2.76, 3.47], [1.29, 2.46, 4.14], [0.2, 4.87, 4.24], [2.72, 4.58, 4.97], [3.08, 0.8, 5.12], [0.56, 0.51, 5.82], [-0.52, 2.94, 6.0], [2.01, 2.63, 6.71], [0.94, 5.04, 6.86], [3.46, 4.76, 7.6], [3.84, 0.98, 7.72], [1.29, 0.68, 8.41], [0.21, 3.11, 8.59], [2.77, 2.81, 9.25], [1.63, 5.2, 9.51], [-0.9, 4.91, 10.24], [4.56, 1.12, 10.3], [2.05, 0.82, 10.81], [0.96, 3.28, 11.06], [3.61, 3.03, 11.75], [2.24, 5.46, 12.21], [-0.46, 6.13, 12.98], [0.39, 3.73, 13.39], [4.16, 1.45, 14.12], [3.04, 3.87, 14.12], [1.51, 1.75, 15.12], [1.24, 5.57, 14.97], [-1.3, 5.8, 15.73], [-0.23, 3.42, 15.95], [2.32, 3.69, 16.62], [3.43, 1.29, 16.76], [0.88, 1.6, 17.54], [0.54, 5.37, 17.6], [3.07, 5.66, 18.32], [4.14, 3.24, 18.48], [1.61, 3.55, 19.2], [2.7, 1.13, 19.36], [0.16, 1.41, 20.11], [-0.2, 5.2, 20.22], [2.34, 5.49, 20.93], [3.42, 3.07, 21.05], [0.87, 3.37, 21.73], [2.01, 0.99, 21.99], [4.54, 1.27, 22.71], [-0.89, 5.06, 22.81], [0.61, 10.58, 2.39], [0.94, 6.79, 2.5], [3.47, 6.53, 3.25], [2.38, 8.93, 3.47], [-0.14, 8.63, 4.15], [-1.23, 11.04, 4.24], [1.3, 10.75, 4.98], [1.66, 6.97, 5.12], [-0.87, 6.69, 5.84], [-1.94, 9.11, 6.0], [0.59, 8.79, 6.71], [-0.49, 11.22, 6.86], [2.03, 10.93, 7.59], [2.41, 7.15, 7.73], [-0.12, 6.86, 8.46], [-1.21, 9.28, 8.57], [1.35, 8.98, 9.25], [0.22, 11.37, 9.5], [-2.31, 11.11, 10.2], [3.11, 7.3, 10.33], [0.6, 7.08, 11.02], [-0.41, 9.43, 11.05], [2.02, 9.1, 11.84], [0.74, 11.59, 12.2], [-1.87, 12.23, 13.01], [-0.95, 9.77, 13.37], [2.71, 7.6, 14.05], [1.63, 10.0, 14.13], [0.15, 7.93, 14.87], [-0.18, 11.7, 14.96], [-2.72, 11.96, 15.72], [-1.63, 9.57, 15.93], [0.9, 9.87, 16.62], [2.0, 7.47, 16.72], [-0.53, 7.76, 17.46], [-0.89, 11.53, 17.59], [1.63, 11.82, 18.32], [2.71, 9.41, 18.47], [0.18, 9.72, 19.18], [1.27, 7.3, 19.34], [-1.25, 7.58, 20.09], [-1.63, 11.36, 20.21], [0.91, 11.66, 20.93], [1.99, 9.24, 21.04], [-0.55, 9.54, 21.73], [0.58, 7.16, 21.98], [3.12, 7.44, 22.71], [-2.32, 11.23, 22.81], [5.66, 10.58, 2.39], [5.98, 6.79, 2.5], [8.51, 6.53, 3.24], [7.43, 8.93, 3.47], [4.91, 8.63, 4.15], [3.82, 11.04, 4.24], [6.34, 10.75, 4.98], [6.7, 6.98, 5.12], [4.18, 6.68, 5.84], [3.11, 9.1, 6.0], [5.64, 8.8, 6.71], [4.56, 11.21, 6.85], [7.09, 10.92, 7.6], [7.45, 7.15, 7.73], [4.93, 6.87, 8.45], [3.84, 9.28, 8.58], [6.39, 8.96, 9.27], [5.29, 11.32, 9.45], [2.73, 11.09, 10.25], [8.16, 7.29, 10.34], [5.64, 7.07, 11.02], [4.59, 9.41, 11.07], [7.05, 9.11, 11.85], [5.84, 11.63, 12.19], [3.09, 11.98, 12.94], [4.15, 9.71, 13.37], [7.75, 7.63, 14.03], [6.64, 10.03, 14.14], [5.21, 7.9, 14.87], [4.87, 11.69, 14.98], [2.33, 11.96, 15.69], [3.42, 9.57, 15.93], [5.93, 9.88, 16.62], [7.04, 7.47, 16.73], [4.52, 7.76, 17.45], [4.14, 11.53, 17.6], [6.68, 11.82, 18.32], [7.75, 9.41, 18.5], [5.22, 9.72, 19.19], [6.32, 7.3, 19.34], [3.79, 7.58, 20.08], [3.42, 11.36, 20.21], [5.95, 11.66, 20.93], [7.04, 9.24, 21.05], [4.49, 9.54, 21.73], [5.63, 7.16, 21.98], [8.16, 7.44, 22.72], [2.73, 11.23, 22.81], [1.9, 1.82, 12.88]], "top_of_the_easiest_route_A": [[4.06, 0.1, 0.57], [3.13, 2.56, 0.91], [-0.53, 4.72, 1.59], [0.55, 2.3, 1.69], [1.62, 5.29, 23.46], [2.69, 2.96, 23.52], [0.23, 3.25, 24.3], [1.37, 0.72, 24.65], [2.63, 6.27, 0.57], [1.7, 8.73, 0.91], [-1.96, 10.88, 1.59], [-0.88, 8.47, 1.69], [0.19, 11.46, 23.46], [1.26, 9.12, 23.52], [-1.19, 9.42, 24.3], [-0.06, 6.89, 24.65], [7.68, 6.27, 0.57], [6.75, 8.73, 0.91], [3.09, 10.88, 1.59], [4.17, 8.47, 1.69], [5.24, 11.46, 23.46], [6.31, 9.12, 23.52], [3.86, 9.42, 24.3], [4.99, 6.89, 24.65], [2.03, 4.41, 2.38], [2.35, 0.62, 2.49], [4.88, 0.36, 3.23], [3.79, 2.75, 3.45], [1.26, 2.46, 4.14], [0.17, 4.86, 4.23], [2.7, 4.57, 4.95], [3.05, 0.79, 5.1], [0.53, 0.5, 5.83], [-0.55, 2.93, 5.99], [1.98, 2.62, 6.7], [0.9, 5.02, 6.86], [3.42, 4.74, 7.56], [3.78, 0.98, 7.66], [1.26, 0.67, 8.44], [0.15, 3.08, 8.54], [2.69, 2.78, 9.22], [1.58, 5.16, 9.49], [-0.95, 4.86, 10.21], [4.49, 1.03, 10.07], [1.94, 0.86, 10.98], [0.77, 3.18, 11.04], [3.03, 3.85, 11.7], [1.96, 5.91, 12.5], [-0.53, 6.07, 13.15], [0.56, 3.66, 13.34], [4.23, 1.46, 14.47], [3.14, 3.91, 14.17], [1.61, 1.78, 14.88], [1.28, 5.55, 15.04], [-1.23, 5.78, 15.82], [-0.14, 3.42, 15.94], [2.36, 3.72, 16.65], [3.42, 1.3, 16.84], [0.92, 1.61, 17.48], [0.58, 5.38, 17.65], [3.1, 5.67, 18.34], [4.18, 3.25, 18.51], [1.64, 3.56, 19.21], [2.71, 1.14, 19.38], [0.19, 1.42, 20.1], [-0.18, 5.2, 20.23], [2.36, 5.5, 20.94], [3.44, 3.08, 21.06], [0.88, 3.37, 21.74], [2.02, 0.99, 22.0], [4.55, 1.28, 22.72], [-0.89, 5.06, 22.82], [0.6, 10.58, 2.38], [0.92, 6.79, 2.5], [3.45, 6.53, 3.24], [2.37, 8.92, 3.46], [-0.16, 8.62, 4.14], [-1.25, 11.03, 4.23], [1.27, 10.74, 4.97], [1.63, 6.96, 5.11], [-0.89, 6.67, 5.81], [-1.97, 9.09, 5.98], [0.56, 8.78, 6.7], [-0.52, 11.2, 6.84], [2.0, 10.91, 7.6], [2.36, 7.14, 7.73], [-0.14, 6.82, 8.38], [-1.25, 9.22, 8.53], [1.27, 8.96, 9.27], [0.2, 11.35, 9.47], [-2.26, 11.11, 10.0], [3.02, 7.27, 10.31], [0.45, 7.09, 10.97], [-0.57, 9.43, 11.06], [1.93, 9.07, 11.88], [0.82, 11.64, 12.22], [-1.86, 12.18, 13.05], [-0.88, 9.76, 13.38], [2.78, 7.67, 14.13], [1.67, 10.06, 14.15], [0.25, 7.94, 14.92], [-0.13, 11.74, 14.97], [-2.66, 11.99, 15.74], [-1.57, 9.61, 15.97], [0.94, 9.91, 16.64], [2.04, 7.5, 16.75], [-0.48, 7.78, 17.49], [-0.85, 11.56, 17.63], [1.67, 11.84, 18.33], [2.74, 9.42, 18.49], [0.21, 9.74, 19.2], [1.3, 7.32, 19.36], [-1.24, 7.59, 20.1], [-1.6, 11.38, 20.23], [0.93, 11.67, 20.94], [2.01, 9.25, 21.06], [-0.54, 9.54, 21.74], [0.59, 7.16, 21.99], [3.13, 7.45, 22.72], [-2.31, 11.23, 22.82], [5.65, 10.58, 2.38], [5.97, 6.79, 2.5], [8.5, 6.53, 3.24], [7.41, 8.92, 3.46], [4.89, 8.63, 4.14], [3.8, 11.03, 4.23], [6.32, 10.74, 4.97], [6.68, 6.97, 5.12], [4.15, 6.68, 5.83], [3.08, 9.09, 6.0], [5.6, 8.79, 6.7], [4.51, 11.2, 6.85], [7.03, 10.91, 7.59], [7.42, 7.14, 7.72], [4.89, 6.87, 8.43], [3.77, 9.25, 8.57], [6.32, 8.95, 9.26], [5.19, 11.32, 9.49], [2.69, 11.07, 10.25], [8.09, 7.26, 10.34], [5.56, 7.02, 11.01], [4.51, 9.37, 11.07], [6.95, 9.06, 11.89], [5.8, 11.55, 12.17], [3.2, 12.23, 13.03], [4.14, 9.78, 13.38], [7.81, 7.65, 14.05], [6.73, 10.08, 14.14], [5.25, 7.94, 14.88], [4.9, 11.74, 14.99], [2.38, 12.0, 15.72], [3.47, 9.61, 15.96], [6.0, 9.88, 16.62], [7.08, 7.48, 16.72], [4.56, 7.78, 17.47], [4.19, 11.55, 17.62], [6.72, 11.82, 18.36], [7.79, 9.42, 18.49], [5.26, 9.73, 19.2], [6.34, 7.31, 19.34], [3.81, 7.59, 20.09], [3.44, 11.37, 20.23], [5.97, 11.66, 20.95], [7.06, 9.25, 21.06], [4.51, 9.54, 21.74], [5.64, 7.16, 21.99], [8.17, 7.45, 22.72], [2.74, 11.23, 22.82], [4.06, 1.74, 12.23]]}, "notes_on_the_results": {"doubts": ["For Zn as an interstitial, or on a site beside an interstitial Ru atom, at the boundary: its highest hop along the normal to [-12-1-3] moves 3 atoms at once, by 8.3 Å in all, in a cell only 8.9 Å wide, so its barrier may depend on that width."]}, "run_times": ["search for forms and paths on the learned potential PET-MAD, 30 runs (95 to 169 atoms): 2 to 3,648 s each on 8 vCPUs (AMD EPYC, AMD EPYC 9755, Intel Xeon).", "search for forms and paths on the learned potential PET-MAD, 3 runs (167 to 169 atoms): 38 to 9,163 s each on 16 vCPUs (AMD EPYC, AMD EPYC 9755).", "force constants on the learned potential PET-MAD, from which DFT's optimiser starts, 26 runs (167 to 169 atoms): 46 to 238 s each on 8 vCPUs (AMD EPYC, AMD EPYC 9755, Intel Xeon).", "r²SCAN relaxations of forms, paths and saddles in the DFT code, 37 runs (167 to 169 atoms): 12 to 169 s each on one H100.", "r²SCAN single point, with a search for lower electronic states, in the DFT code, 21 runs (167 to 169 atoms): 56 to 91 s each on one H100.", "PBEsol stresses of the perfect crystal, for its lattice, in the DFT code (2 atoms): 13 s on 16 vCPUs (AMD EPYC).", "PBEsol single point, with a search for lower electronic states, in the DFT code, 13 runs (167 to 169 atoms): 26 to 40 s each on one H100.", "RPBE stresses of the perfect crystal, for its lattice, in the DFT code (2 atoms): 13 s on 16 vCPUs (AMD EPYC).", "RPBE single point, with a search for lower electronic states, in the DFT code, 13 runs (167 to 169 atoms): 26 to 34 s each on one H100.", "r²SCAN single point, with a search for lower electronic states, in the DFT code (168 atoms): 60 s on one H200.", "PBEsol single point, with a search for lower electronic states, in the DFT code (168 atoms): 29 s on one H200.", "RPBE single point, with a search for lower electronic states, in the DFT code (168 atoms): 27 s on one H200.", "r²SCAN relaxations of forms, paths and saddles in the DFT code, 10 runs (95 to 96 atoms): 195 to 823 s each on 8 vCPUs (AMD EPYC 9755, Intel Xeon).", "r²SCAN single point, with a search for lower electronic states, in the DFT code, 6 runs (95 to 96 atoms): 676 to 1,959 s each on 8 vCPUs (AMD EPYC, AMD EPYC 9755).", "PBEsol single point, with a search for lower electronic states, in the DFT code, 4 runs (95 to 96 atoms): 238 to 548 s each on 8 vCPUs (AMD EPYC, AMD EPYC 9755, Intel Xeon).", "RPBE single point, with a search for lower electronic states, in the DFT code, 4 runs (95 to 96 atoms): 251 to 640 s each on 8 vCPUs (AMD EPYC, AMD EPYC 9755, Intel Xeon)."]}